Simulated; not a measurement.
{"property": "cleavage with guests", "host": "Cu", "host_structure": "fcc", "plane": "(1 1 1)", "guest": "Ag on Cu sites", "coverage": "6.03 per nm², which is 1 in 3 of the plane's own cells", "series": ["The cleavage of fcc Cu on (1 1 1), with guests on Cu sites, 1 in 3 cells", "The cleavage of fcc Cu on (1 1 1), with Ag on Cu sites"], "definition": "The guests lie in an ordered sheet at the cut. The work of separation is the energy to part the crystal at a cut, per unit area, and so is the sum of the two new faces' energies. The rigid one moves the two sides apart with no atom relaxed, and the traction is its slope with the opening. The relaxed work's change for each guest is the guest's energy on the new face less that in the crystal, which is the segregation energy in Rice and Wang's theory of embrittlement. A negative one weakens the crystal. The number of guests is fixed, as in a fast fracture, and every cell is neutral. The relaxed work takes them from their lowest form in the crystal to their lowest on a face, and the rigid one parts the crystal as it has relaxed around them. The rigid values are those of one cut. The cut one layer further along, or one that leaves the guests on the other half, can be weaker. Other defects of the same atoms in the crystal, such as an interstitial guest beside a vacancy, weren't searched, and may be lower. The z axis is the plane's normal, so a slab's upper face is (1 1 1).", "method": "r²SCAN in VASP 6.6.1 (a patched build), on 21 sites that are 14.4 Å thick, in a cell of 4.38 × 4.38 Å at 60°, with about 12.5 Å of vacuum once they're apart. The learned potential PET-MAD ranked the plane's cuts, of which r²SCAN's lowest was taken, and searched the clean faces for a reconstruction in this cell. It then relaxed the guest from the faces' outermost Cu sites, and from each sort of Cu site in the crystal, in 22 relaxations. r²SCAN relaxed the lowest forms, and every value and structure here is DFT's. In the crystal the plane's lattice and the cell's lean were held, and its height relaxed on the coarser mesh, so the traction at no opening isn't quite zero. The guest was given no moment of its own in its relaxations. Proposed forms in which a layer peels off, or a whole dense plane of a clean face slides onto other sites, were left out, since in a metastable crystal they begin another phase. The slab's middle, with 3 of its atoms, was held as in the crystal. The rest was relaxed on 48 k-points, and the energy is on 144 k-points, with Methfessel–Paxton smearing of 0.3 eV and, where its faces differ, a dipole correction. A relaxation had that only if the slab has a gap and its two vacuum levels differ by over 1 eV. The closed cell has the same points in the plane, and its cut was opened by lengthening its third vector, with fewer points along that as it opens, which can move the curve's tail by up to 3% of the work. All values are from plane waves to 600 eV and the PAW datasets Cu_GW and Ag_sv_GW. Stresses were corrected for the basis's Pulay stress. The clean cells were run without spin. PBEsol, RPBE and r²SCAN+rVV10 repeated the key energies, and the traction at r²SCAN's peak, as single points on its structures, strained to their own lattices, but for r²SCAN+rVV10, which is on r²SCAN's. The other functionals had the starting moments of r²SCAN's magnetic states, and tried no others. Bader's charges are from critic2. Neighbours are listed out to 3.08 Å, or to 1.22 times the nearest one's distance if that is more, and gaps are those on the k-mesh. There is no spin–orbit coupling, zero-point motion or temperature.", "known_errors": "On the cases calculated so far, the main method missed its check against published measurements, most of them taken from abstracts or at second hand: against solutes' measured enthalpies of segregation to elements' surfaces, the sign was right in 63 of 69. The size was off by 85% (0.33 eV) at the median of 30, and typically 1.7 times the measured one, and the order was right in 87% of the pairs whose measurements differ by over 30%. In a few tests, a finer k-mesh, a thicker slab or single points in a second code, our DFT code, moved a guest's change in the relaxed work by about 0.01 eV, or under 1% of its cell's work. A harder search of 9 random cases moved none by over 0.01 eV. Those forms are included, but a face, or a guest on a site, may have a lower one too. The changes in the rigid work and the traction depend far more on the guest's form, and on how it lies to the cut: with N in AlN, two equally low forms give the first as 0.0 and −1.0 eV. ", "change_in_the_relaxed_work_eV_per_guest": {"r2SCAN": -0.56, "PBEsol": -0.5, "RPBE": -0.47, "r2SCAN+rVV10": -0.54}, "agreement_on_that_change": "The methods agree on the sign. They span 0.09 eV, or 17% of their mean size.", "change_in_the_relaxed_work_percent": {"r2SCAN": -17.1, "PBEsol": -14.8, "RPBE": -19.1, "r2SCAN+rVV10": -14.0}, "change_in_the_rigid_work_eV_per_guest": {"r2SCAN": -0.43, "PBEsol": -0.4, "RPBE": -0.36, "r2SCAN+rVV10": -0.42}, "change_in_the_peak_traction_percent": {"r2SCAN": -14.2, "PBEsol": -11.2, "RPBE": -13.3, "r2SCAN+rVV10": -13.0}, "agreement_on_the_traction's_change": "The methods agree on the sign. They span 3 percentage points, or 23% of their mean size.", "relaxed_work_of_separation_J_per_m2": {"with_guests": {"r2SCAN": 2.61, "PBEsol": 2.8, "RPBE": 1.8, "r2SCAN+rVV10": 3.2}, "clean": {"r2SCAN": 3.15, "PBEsol": 3.29, "RPBE": 2.23, "r2SCAN+rVV10": 3.73}}, "peak_traction_GPa": {"with_guests": {"r2SCAN": 19.0, "PBEsol": 21.0, "RPBE": 15.0, "r2SCAN+rVV10": 20.9}, "clean": {"r2SCAN": 22.1, "PBEsol": 23.7, "RPBE": 17.3, "r2SCAN+rVV10": 24.0}}, "cut": {"bonds_broken_in_the_cell": "9 Cu–Cu of 2.53 Å", "outermost_atoms": "3 Cu on both faces", "gap_between_its_atomic_planes_ang": 2.06}, "perfect_crystal_r2SCAN": {"space_group": "Fm-3m (225)", "conventional_cell_to_which_the_indices_refer": {"a_ang": 3.573}, "atoms": [{"element": "Cu", "neighbours_ang": "12 Cu at 2.527", "bader_charge_e": 0.0}]}, "guest_in_the_crystal_r2SCAN": {"distance_from_the_cut's_middle_ang": 1.09, "neighbours_ang": "6 Cu at 2.527, 6 Cu at 2.630", "bader_charge_e": -0.18, "expansion_along_the_normal_ang": 0.21, "starts_on_the_coarser_mesh": [{"start": "one of the search's", "ended": "as the one given"}], "structure": {"cell_ang": [[3.79, -2.188, 0.0], [3.79, 2.188, 0.0], [-1.263, 0.729, 14.652]], "atoms_ang": ["Cu 1.242 0.742 1.125", "Cu 2.527 1.457 3.185", "Cu 3.790 2.188 5.247", "Cu 5.053 2.918 7.311", "Cu 6.315 3.646 9.374", "Cu 7.558 4.364 11.434", "Cu 3.812 0.742 1.125", "Cu 5.055 1.459 3.185", "Cu 6.317 2.188 5.247", "Cu 7.580 2.918 7.311", "Cu 8.843 3.649 9.374", "Cu 10.129 4.364 11.434", "Cu 11.370 5.106 13.605", "Cu 6.317 0.704 1.125", "Cu 7.579 1.460 3.185", "Cu 8.844 2.188 5.247", "Cu 10.107 2.917 7.311", "Cu 11.372 3.646 9.374", "Cu 12.634 4.402 11.434", "Cu 13.897 5.106 13.605", "Ag 8.844 5.106 13.605"]}}, "guest_on_a_face_r2SCAN": {"face": "upper", "height_over_the_host's_outermost_atom_ang": 0.4, "neighbours_ang": "6 Cu at 2.559, 3 Cu at 2.830", "bader_charge_e": -0.11, "work_function_eV": {"upper_face": 4.77, "lower_face": 4.85}, "starts_on_the_coarser_mesh": [{"start": "one of the search's", "ended": "as the one given"}], "structure": {"cell_ang": [[3.79, -2.188, 0.0], [3.79, 2.188, 0.0], [0.0, 0.0, 24.9]], "atoms_ang": ["Cu 1.264 0.730 6.289", "Cu 2.528 1.460 8.331", "Cu 3.791 2.189 10.381", "Cu 5.054 2.918 12.439", "Cu 6.318 3.648 14.494", "Cu 7.587 4.381 16.544", "Cu 3.791 0.730 6.288", "Cu 5.054 1.459 8.331", "Cu 6.317 2.189 10.381", "Cu 7.581 2.918 12.439", "Cu 8.844 3.648 14.494", "Cu 10.101 4.381 16.544", "Cu 11.371 5.107 18.569", "Cu 6.318 0.730 6.288", "Cu 7.581 1.460 8.331", "Cu 8.844 2.189 10.381", "Cu 10.108 2.918 12.439", "Cu 11.371 3.648 14.494", "Cu 12.634 4.370 16.544", "Cu 13.898 5.107 18.569", "Ag 8.844 5.107 18.973"]}}, "clean_slab_r2SCAN": {"work_function_eV": 4.85, "largest_move_from_the_crystal's_sites_ang": 0.03}, "rigid_opening_with_guests_r2SCAN": {"columns": ["opening_ang", "energy_J_per_m2", "traction_GPa"], "rows": ["0 | 0.0 | 0.13", "0.25 | 0.246 | 16.1", "0.45 | 0.607 | 19.0", "0.65 | 0.983 | 18.2", "0.9 | 1.402 | 15.4", "1.4 | 2.009 | 9.12", "2.2 | 2.495 | 3.47", "apart | 2.736 | –"]}, "rigid_opening_clean_r2SCAN": {"columns": ["opening_ang", "energy_J_per_m2", "traction_GPa"], "rows": ["0 | 0.0 | -0.07", "0.25 | 0.282 | 18.6", "0.45 | 0.702 | 22.1", "0.65 | 1.141 | 21.2", "0.9 | 1.628 | 17.7", "1.4 | 2.323 | 10.6", "2.2 | 2.871 | 4.16", "apart | 3.151 | –"]}, "run_times": ["r²SCAN relaxation of the crystal, in VASP (1 atoms): 227 s on 16 vCPUs (AMD EPYC).", "a search of cuts and their faces on the learned potential PET-MAD (7 atoms): 66 s on 16 vCPUs (Intel Xeon).", "r²SCAN relaxation of a slab, in VASP (7 atoms): 104 s on 16 vCPUs (AMD EPYC).", "r²SCAN relaxation of a slab, from a shake, in VASP (7 atoms): 236 s on 16 vCPUs (AMD EPYC).", "a search of faces in a wider cell on the learned potential PET-MAD (21 atoms): 143 s on 16 vCPUs (Intel Xeon).", "r²SCAN relaxation of a slab, in VASP, 2 runs (21 atoms): 180 to 297 s each on 32 vCPUs (AMD EPYC, Intel Xeon).", "r²SCAN relaxation of a slab, from a shake, in VASP (21 atoms): 922 s on 32 vCPUs (AMD EPYC).", "a search of a guest's sites on the learned potential PET-MAD (21 atoms): 106 s on 16 vCPUs (AMD EPYC).", "r²SCAN single point of the closed cell, in VASP, 3 runs (21 atoms): 164 to 1,071 s each on 32 vCPUs (AMD EPYC).", "r²SCAN single point of a slab, in VASP, 4 runs (21 atoms): 316 to 642 s each on 32 vCPUs (AMD EPYC).", "r²SCAN single point of a partly opened cut, in VASP, 12 runs (21 atoms): 318 to 808 s each on 32 vCPUs (AMD EPYC, Intel Xeon).", "PBEsol relaxation of the crystal, in VASP (1 atoms): 38 s on 16 vCPUs (AMD EPYC).", "PBEsol single point of the closed cell, in VASP, 2 runs (21 atoms): 480 to 495 s each on 32 vCPUs (AMD EPYC).", "PBEsol single point of a slab, in VASP, 4 runs (21 atoms): 108 to 504 s each on 32 vCPUs (AMD EPYC, Intel Xeon).", "PBEsol single point of a partly opened cut, in VASP, 2 runs (21 atoms): 366 to 450 s each on 32 vCPUs (AMD EPYC, Intel Xeon).", "RPBE relaxation of the crystal, in VASP (1 atoms): 43 s on 16 vCPUs (AMD EPYC).", "RPBE single point of the closed cell, in VASP, 2 runs (21 atoms): 544 to 642 s each on 32 vCPUs (AMD EPYC).", "RPBE single point of a slab, in VASP, 4 runs (21 atoms): 114 to 722 s each on 32 vCPUs (AMD EPYC).", "RPBE single point of a partly opened cut, in VASP, 2 runs (21 atoms): 272 to 432 s each on 32 vCPUs (AMD EPYC, Intel Xeon).", "r²SCAN+rVV10 single point of the closed cell, in VASP, 2 runs (21 atoms): 555 to 774 s each on 32 vCPUs (AMD EPYC, Intel Xeon).", "r²SCAN+rVV10 single point of a slab, in VASP, 4 runs (21 atoms): 225 to 737 s each on 32 vCPUs (AMD EPYC, Intel Xeon).", "r²SCAN+rVV10 single point of a partly opened cut, in VASP, 2 runs (21 atoms): 608 to 774 s each on 32 vCPUs (AMD EPYC, Intel Xeon).", "r²SCAN relaxation of the crystal with its guest, in VASP (21 atoms): 675 s on 32 vCPUs (AMD EPYC)."]}